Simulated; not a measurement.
{"formula": "FrTlS4", "space_group": "P1", "property": "orbital make-up of the electronic states", "method": {"name": "r²SCAN+rVV10, with Löwdin's projections of the states", "program": "our DFT code", "known_error": "In our tests on 61 crystals, our DFT code and VASP agreed within 0.05 eV on a centre and 1 point on a share nine times in ten, but another choice of orbitals often changes a share by 10 to 60% of itself, and typically moves a centre by 0.1 eV, or by 0.3 for an early metal's d and 0.7 for a metal's p."}, "notes": ["Our DFT code projects the states on free atoms' orbitals, made orthogonal by Löwdin's method, and our own script averages over energy, so counts and shares are approximate.", "A shell's centre is the mean energy of the middle 80% of its filled states, over all its element's atoms, and its marks are the means around their 10% and 90% points. Its count includes its share of the bonds, so a formally empty shell has one too.", "Energies are from the valence-band top, and states are counted down to −17 eV. A shell may have gaps between its marks, so its centre is a mean and needn't be a level. Weight in a distant band can pull a mark far out, and the centre too.", "The shares of the highest filled and the lowest empty state are means over any states that are degenerate with them. Those within 0.3 eV can differ, since a flatter band nearby can outweigh that state.", "The rest of the states lies in shells that aren't named, such as most elements' outer s, or in no orbital, as between the atoms. Most metals' empty p shells aren't projected on, so their neighbours' counts and shares take in part of that weight.", "These states are calculated without spin–orbit coupling, which would split Tl 6p.", "The remaining notes are on the crystal's structure and ground state.", "Nearly all the compounds of Fr from which the hull is built are copies of like elements' compounds, so a missing competing phase is likelier than usual.", "The gap in r²SCAN+rVV10 is typically 20 to 30% too narrow, by our tests.", "With spin–orbit coupling a gap in r²SCAN+rVV10 is usually too narrow, so it needn't be nearer the real one than the gap without."], "caution": "The crystal's structure or ground state is in some doubt; see the notes after the results.", "structure": {"cell": {"a": 5.028, "b": 5.548, "c": 6.681, "alpha": 82.13, "beta": 91.33, "gamma": 84.76}, "sites": [["Fr", "1a", 0, 0, 0], ["Tl", "1a", 0.0517, 0.3984, 0.4224], ["S", "1a", 0.4617, 0.4562, 0.8113], ["S", "1a", 0.4367, 0.7777, 0.6071], ["S", "1a", 0.5237, 0.5105, 0.1078], ["S", "1a", 0.8092, 0.8632, 0.5229]], "relaxed_in": "r²SCAN+rVV10", "starting_structure": "a guess, made by putting other elements into another crystal's structure, with its cell estimated from like compounds, by learned potentials and a fit to DFT's volumes"}, "values": {"filled_shells": {"Tl 6s": {"electrons_per_atom": 1.9, "centre_eV": -4.62, "lower_mark_eV": -6.7, "upper_mark_eV": -1.6}, "Tl 6p": {"electrons_per_atom": 1.0, "centre_eV": null, "lower_mark_eV": null, "upper_mark_eV": -0.5}, "S 3p": {"electrons_per_atom": 4.4, "centre_eV": -3.18, "lower_mark_eV": -8.4, "upper_mark_eV": -0.5}}, "shares_within_0.3_eV_of_the_valence_band_top_percent": {"S 3p": 83, "Tl 6s": 7, "Tl 6p": 5, "the rest": 5}, "shares_within_0.3_eV_of_the_conduction_band_bottom_percent": {"S 3p": 54, "Tl 6p": 25, "Tl 6s": 1, "the rest": 21}, "shares_of_the_highest_filled_state_percent": {"S 3p": 78, "Tl 6s": 12, "Tl 6p": 5, "the rest": 5}, "shares_of_the_lowest_empty_state_percent": {"S 3p": 49, "Tl 6p": 30, "the rest": 20}}, "ground_state": {"method": "r²SCAN+rVV10", "program": "our DFT code", "energy_above_hull_meV_per_atom": 37, "magnetic_order": "none"}, "notes_on_the_results": {"notes": ["Part of Tl 6p lies far down, among the s bands, which pull its lower mark down to −13.1 eV, and can pull its centre too, which comes out at −3.92 eV, so neither is given as a value.", "The remaining notes are on the crystal's structure and ground state.", "The crystal's relaxation moved far from the starting structure."]}, "run_times": {"this_property": ["Our DFT code, r²SCAN+rVV10 single point with density of states (6 atoms, 100 k-points, 990-point k-mesh for the density of states): 52 s on 16 vCPUs (Intel Xeon)."]}}